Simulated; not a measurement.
{"reaction": "MnCp2 + CH3CH2OH → Mn(CH3CH2O)Cp + CpH", "what": "Protolysis in the gas: the CH3CH2O of CH3CH2OH takes the place of Cp on Mn, and that leaves with its H.", "abbreviations": {"CpH": "cyclopentadiene, C5H6", "Cp": "cyclopentadienyl, C5H5"}, "about": "One reaction of two uncharged molecules in the gas. The first is a precursor for atomic layer or chemical vapour deposition, a fragment of one or the product of its earlier exchanges, and the other a co-reactant, etchant, by-product or radical that it may meet. Such reactions run where doses overlap, and are only analogues of those on a surface. The reaction was listed by rule, so the same pair may react faster in another way, and its molecules may never have been made. Each is taken as a monomer, though some, such as BH3 and many of Al's, dimerise. Formulas show which atoms are joined, and no multiple bonds.", "method": {"program": "PySCF 2.15.1, in Gaussian basis sets with density fitting. Elements beyond Kr have scalar-relativistic core potentials, and lighter ones no relativity.", "search": "The learned potential OrbMol-v2 searched each molecule's shapes, conformers and spins. It sought the path from random guesses with the bonds half made, and by drawing the free molecules together, and followed each saddle down on both sides. Isomers of one complex are taken to interconvert freely.", "structures": "The lowest few forms of each molecule and the lowest path's saddles were relaxed in ωB97X-D3(BJ), in def2-TZVP with def2-SVP on C and H. So were that path's intermediates, and the reactants' complex and the deepest one where the potential binds them by over 34 kJ/mol, in one whole spin. That functional also gave the harmonic vibrations (by finite differences), the dipoles, the Mayer bond orders and the Hirshfeld charges, whose free atoms are spherical, spin-restricted Hartree–Fock ones.", "energies": "Single points on those structures in def2-TZVPD, with no counterpoise correction. ωB97M-V is the main method, and each molecule has the spin that is lowest in it. Open shells are unrestricted, and so is a singlet saddle, pair's complex or molecule with a partly filled d shell, where ωB97X-D3(BJ) finds that lower. Those states were tested for stability only in that functional, from which the others start. The d⁰ molecules of Cr, Ru and Os were tested too, unless a doubt says otherwise, but are taken as open shells only where all four functionals prefer that by 8 kJ/mol or more, since exact exchange favours it. Other singlet molecules are restricted and untested. r²SCAN has no exact exchange, and usually puts barriers too low. Spin–orbit coupling is left out, but for the levels of free O, OH and halogen atoms, which are from separate first-order PBE0 runs in our DFT code.", "thermal_terms": "Ideal gases at 1 bar, of rigid rotors with unscaled harmonic vibrations, each in one conformer. The entropy of modes under about 100 cm⁻¹ is damped by Grimme's formula. All the methods share these terms.", "rates": "Transition-state theory from the free reactants over each saddle, with Eckart's tunnelling. That is in series with their meeting, as hard spheres 5 Å across, and with the products' parting, by detailed balance with such a meeting (or for a single product, with its falling apart at kT/h). They're forward rates, in the limit of high pressure, with any complex in a steady state. An error of 10 kJ/mol changes one eightfold at 300 °C. The shared entropies' error can be tenfold too, and isn't in the spread."}, "known_errors": ["Against measurements on small molecules, ωB97M-V missed three of our five marks. Its reaction enthalpies are off by 7 kJ/mol on average (8%) in 27 cases with no transition metal, which passed, and by 20 (24%) in 14 with one, which missed. Its 16 rates of abstraction are off threefold on average, which passed. Its 12 other rates are off twentyfold, and their changes between like cases by 106%, which missed. The worst are its only two of transition metals: Ti(NMe2)4 with NH3 is ten million times too slow, for no known reason, and Fe(CO)4 with H2, which changes spin, 20,000 times too fast. Its 20 activation energies are off by 7 kJ/mol (42%), which missed. In that order CCSD(T), which lacks that Ti case, is off by 6%, 16%, elevenfold, eightfold and 21%. Four more cases have no calculated rate. Nearly all the rates are of silanes and germanes, and none is of Mo, W, Ru, Rh or Ir, nor of an exchange between centres, a silylation, an addition to an oxo or a transfer of O.", "In 47 random cases with a rate, most of them small, a separate search from other random starts gave one over ten times higher in 1 (2%), by 300,000 times, and over ten times lower in 2.", "DFT refines only the potential's lowest saddle for a stage, unless that fails. "], "molecules": {"MnCp2": {"spin": "sextet", "other_spins_over_it_kJ_mol": {"doublet": {"ωB97M-V": 12.3, "PW6B95-D3(BJ)": 16.5, "PBE0-D3(BJ)": 40.4, "r²SCAN-D4": -11.2}}, "reacting_bonds": ["Mn–C 2.39 Å, order 0.28; summed over that group's 5 donor atoms, 1.41"], "charges_e": ["Mn +0.37"], "dipole_D": 0.06, "symmetry_number": 10}, "CH3CH2OH": {"spin": "singlet", "reacting_bonds": ["H–O 0.96 Å, order 0.98"], "dipole_D": 1.66, "symmetry_number": 1}, "Mn(CH3CH2O)Cp": {"spin": "sextet", "reacting_bonds": ["Mn–O 1.85 Å, order 0.84"], "charges_e": ["Mn +0.45"], "dipole_D": 1.36, "symmetry_number": 1}, "CpH": {"spin": "singlet", "reacting_bonds": ["H–C 1.11 Å, order 0.92"], "dipole_D": 0.49, "symmetry_number": 2}}, "reaction_enthalpy_at_298_K_kJ_mol": {"ωB97M-V": 43.3, "PW6B95-D3(BJ)": 44.2, "PBE0-D3(BJ)": 39.0, "r²SCAN-D4": 31.5, "range": "12.7 kJ/mol, 32% of their mean size", "signs": "agree"}, "of_which_zero_point_kJ_mol": -1.3, "reaction_entropy_at_298_K_J_mol_K": 24.6, "ωB97M-V_reaction_free_energy_at_1_bar_kJ_mol": {"100 °C": 34.4, "200 °C": 32.4, "300 °C": 30.6, "400 °C": 29.0}, "paths": [{"whole_spin": "sextet", "tries": 184, "path": "The lowest found. A lower one may exist.", "stages": [{"saddle_between": "the reactants' complex and the products' complex, by descents on the potential, whose saddle is like this one", "imaginary_mode_cm-1": "1061i", "enthalpy_over_the_free_reactants_at_298_K_kJ_mol": {"ωB97M-V": 27.6, "PW6B95-D3(BJ)": 31.3, "PBE0-D3(BJ)": 14.8, "r²SCAN-D4": 3.2, "range": "28.1 kJ/mol, 146% of their mean size", "signs": "agree"}, "of_which_zero_point_kJ_mol": -9.0, "entropy_at_298_K_J_mol_K": -167.9, "parting": ["Mn–C 2.49 Å, order 0.24; summed over that group's 5 donor atoms, 0.64", "H–O 1.36 Å, order 0.29"], "forming": ["Mn–O 1.98 Å, order 0.51", "H–C 1.30 Å, order 0.57"], "charge_on_the_first_reactants_atoms_e": 0.09, "spin_on_them": 4.89, "structure_Å": "Mn 0.00 0.00 0.00; C 1.10 1.63 -1.54; H 1.95 1.04 -1.88; C 1.03 2.38 -0.29; H 1.82 2.44 0.46; C -0.18 3.05 -0.25; H -0.52 3.69 0.56; C -0.97 2.66 -1.41; H -1.75 3.30 -1.84; C -0.08 1.84 -2.23; H -0.34 1.41 -3.20; C 1.05 -0.92 1.95; H 1.12 -0.35 2.88; C 0.03 -1.85 1.61; H -0.84 -2.09 2.22; C 0.32 -2.39 0.33; H -0.27 -3.13 -0.21; C 1.54 -1.81 -0.12; H 2.05 -2.03 -1.06; C 2.00 -0.91 0.89; H 2.91 -0.32 0.85; C -2.55 1.14 1.95; H -1.62 0.73 2.39; H -3.35 1.05 2.70; H -2.38 2.21 1.75; C -2.91 0.40 0.67; H -3.85 0.81 0.25; H -3.12 -0.67 0.90; O -1.90 0.46 -0.31; H -1.62 1.67 -0.87"}], "lowest_complexes_found": [{"what": "the reactants' complex", "enthalpy_over_the_free_reactants_at_298_K_kJ_mol": {"ωB97M-V": -33.2, "PW6B95-D3(BJ)": -31.6, "PBE0-D3(BJ)": -31.7, "r²SCAN-D4": -36.1, "range": "4.5 kJ/mol, 14% of their mean size", "signs": "agree"}, "entropy_at_298_K_J_mol_K": -153.2, "parting": ["Mn–C 2.35 Å, order 0.30; summed over that group's 5 donor atoms, 1.16", "H–O 0.97 Å, order 0.91"], "forming": ["Mn–O 2.24 Å, order 0.26", "H–C 2.35 Å, order 0.05"], "charge_on_the_first_reactants_atoms_e": -0.17, "spin_on_them": 4.94}]}], "rates": {"°C": [100, 200, 300, 400], "log10_rate_constant_cm3_per_molecule_and_s": {"ωB97M-V": [-19.1, -18.2, -17.6, -17.1], "PW6B95-D3(BJ)": [-19.7, -18.6, -17.9, -17.4], "PBE0-D3(BJ)": [-17.3, -16.8, -16.4, -16.1], "r²SCAN-D4": [-15.7, -15.5, -15.4, -15.2], "range": [4.0, 3.1, 2.5, 2.2]}, "ωB97M-V_log10_chance_per_collision": [-9.7, -8.8, -8.2, -7.8], "ωB97M-V_limited_at_300_°C_by": "a saddle", "ωB97M-V_tunnelling_factor_at_the_highest_saddle": [1.0, 1.0, 1.0, 1.0]}, "doubts": ["Some of these results are doubtful; see the notes after them."], "notes_on_the_results": {"doubts": ["MnCp2 is lower as a doublet in r²SCAN-D4 (11 kJ/mol), but every method's values are for the sextet."]}, "run_times": ["search over shapes, conformers and spins, with the learned potential OrbMol-v2, 4 runs (9 to 21 atoms): 20 to 201 s each on 4 vCPUs (AMD EPYC, Intel Xeon).", "ωB97X-D3(BJ) relaxations and vibrations, and single points in four functionals, in PySCF, 2 runs (19 to 21 atoms): 3,838 to 6,559 s each on 8 vCPUs (AMD EPYC, Intel Xeon).", "ωB97X-D3(BJ) relaxations and vibrations, and single points in four functionals, in PySCF, 2 runs (9 to 11 atoms): 112 to 154 s each on 4 vCPUs (AMD EPYC, Intel Xeon).", "search for a reaction's path, with the learned potential OrbMol-v2, 2 runs (30 atoms): 990 to 1,847 s each on 16 vCPUs (AMD EPYC, Intel Xeon).", "ωB97X-D3(BJ) saddle search and vibrations, and single points in four functionals, in PySCF (30 atoms): 6,002 s on 16 vCPUs (Intel Xeon).", "ωB97X-D3(BJ) relaxation of a complex, its vibrations, and single points in four functionals, in PySCF (30 atoms): 9,567 s on 16 vCPUs (AMD EPYC)."]}